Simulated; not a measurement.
{"material": "P6₃/mmc Ti(10-11) on C2/c Ta₂O₅(110)", "family": "metals on semiconductors and insulators", "design": {"substrate": "Ta2O5", "film": "Ti", "fit": 1}, "method": "One abrupt interface between two stoichiometric slabs in vacuum, at 0 K, with the film strained to the substrate. Indices are on the axes of each space group's standard setting. Each crystal was relaxed beforehand in r²SCAN+rVV10 in VASP. The learned potential PET-MAD ranked its faces and endings, and with D3 chose the arrangement, and but for magnetic metals and some other magnets set the film's thinning and inner displacements and each slab's far face, which DFT holds as they are. r²SCAN+rVV10 in our DFT code (PAW, 480 eV, dipole correction) relaxed up to 6 Å on each side of the interface, and the same atoms of each slab alone, for up to three pairs of endings. The values are those of the pair with the highest work of separation less the cost of its two cuts, which is the potential's less what the bare slabs gain in DFT. Band edges are those of the unstrained bulk crystals in HSE06, plus any spin–orbit shift from r²SCAN in VASP, lined up by the atoms' potentials in each slab's middle, and followed to the interface along any field there.", "check_against_measurements": {"summary": "The barriers were compared with published measurements on 249 pairs, whatever face was measured and with a pair's two barriers related by its measured gap, and were 0.45 eV off for electrons and 0.53 for holes (root mean square), with the largest misses on wide gaps. Their differences between two substrates under one metal beat predicting none, though for electrons only narrowly without the gaps of over 5 eV, but those between two metals on one substrate didn't: they were 0.44 eV off against 0.38, though 70% of those measured at 0.2 eV or more had the right sign. The works were compared with those of 62 pairs, mostly from liquid drops on ceramics or glass and then raised by 28% (the median by which the solid metals' calculated surface energies exceed their liquids' measured surface tensions), and were 0.76 J/m² too high on average, most of all on nitrides, SiC and diamond, and their differences were worse than predicting none (1.04 against 0.54 J/m²). The dipole is unchecked. Where two metals' barriers were calculated to differ by 0.65 eV or more, the measured difference was typically a third of that, so a ranking of metals is the calculation's, and may not hold in real contacts. The 25 electron barriers that were calculated at 0.6 eV or less, with 1.5 eV or more for holes, were 0.5 eV too low on average. About a fifth of the library was added after this comparison: most of its magnets, ordered alloys and semimetals, every crystal of over 24 atoms, and those with Pr, Nd or a noble gas. Eleven electron barriers with those metals, seven of them Cr's, were then 0.77 eV off, or 0.43 without Cr on BN, which was 2.2 eV too low. Three more were stopped unfinished.", "properties": {"electron barrier": {"bar": "missed, with an error in a change of substrate of 0.63 eV, against a bar of 0.40 and 1.31 for predicting no change", "least_change_taken_as_resolved": "0.65 eV"}, "hole barrier": {"bar": "missed, with an error in a change of substrate of 0.80 eV, against a bar of 0.40 and 1.71 for predicting no change", "least_change_taken_as_resolved": "0.8 eV"}}, "failed": {"a barrier's change between two metals on one substrate": "an error of 0.44 eV, against a bar of 0.40 and 0.38 for predicting no change", "work of separation": "an error in a change of 1.04 J/m², against a bar of 0.45 and 0.54 for predicting no change"}}, "known_limit": "Against measurements of liquid metals on crystals with a gap, this method's works of separation did worse than predicting no change. They are those of ideal, clean faces, and can be many times the measured ones, above all on diamond, SiC and nitrides. Our DFT code often warns that a k-mesh, which is shifted off Γ, lacks the crystal's symmetry. For 107 bulk crystals with that warning, the HSE06 gaps were within 0.1 eV of VASP's. Its effect on the slabs is untested.", "warnings": ["This is the B form of Ta₂O₅, which is made under pressure, and not the form of usual films.", "Nothing tests how far the two crystals would react in time, or whether this interface could be grown. Other faces, endings or oxygen contents can give very different values."], "caution": "Some of these results are doubtful; see the notes after them.", "substrate": {"formula": "Ta2O5", "space_group": "C2/c", "lattice_lengths_A": [12.798, 4.838, 5.511], "face": "(110)", "cells_in_the_ending": 1, "outer_planes_before_relaxing": "TaO₂, O₂ at 1.0 Å, TaO at 1.4 Å, TaO at 2.2 Å", "on_the_relaxed_bare_face": "each element's outermost atom lies at a depth of 0.0 Å for O and 0.6 Å for Ta", "hse06_gap_eV": 4.69, "r2scan_rvv10_gap_without_spin_orbit_coupling_eV": 3.68, "spin_orbit_coupling_included": true, "bare_ionisation_energy_eV": 7.62, "bare_electron_affinity_eV": 2.94}, "film": {"formula": "Ti", "space_group": "P6_3/mmc", "lattice_lengths_A": [2.93, 2.93, 4.638], "face": "(10-11)", "cells_in_the_ending": 1, "outer_planes_before_relaxing": "Ti, Ti at 0.4 Å, Ti at 2.2 Å, Ti at 2.6 Å", "note": "The lattice lengths are the unstrained crystal's, and the bare levels the strained film's.", "bare_work_function_eV": 4.31}, "fit": "5 cells of Ti(10-11) on 2 of Ta₂O₅(110), with [1-10-1] along [1-10], in 73.3 Å² and 172 atoms; the film is strained by −0.5% and −4.9% in the plane and +3.3% along its normal", "values": {"electron_barrier_eV": 0.55, "hole_barrier_eV": 4.14, "work_of_separation_J_per_m2": 3.33, "shortest_distance_across_A": 1.93, "interface_dipole_eV": 0.83}, "standard_errors": {}, "definitions": {"electron_barrier_eV": "The substrate's conduction edge less the Fermi level.", "hole_barrier_eV": "The Fermi level less the substrate's valence edge.", "work_of_separation_J_per_m2": "The energy to part the interface into two relaxed slabs, with the film still strained.", "shortest_distance_across_A": "The shortest distance between an atom of the substrate and one of the film.", "interface_dipole_eV": "How far joining raises the film's levels against the substrate's, from where a common vacuum level puts them."}, "search": ["the learned potential PET-MAD, with D3's dispersion, relaxed 32 placings, and has a work of separation of 3.53 J/m² for this one", "Ta₂O₅ ends, before relaxing and in one cell of its face, in TaO₂, O₂ at 1.0 Å, TaO at 1.4 Å, TaO at 2.2 Å", "Ti ends, before relaxing and in one cell of its face, in Ti, Ti at 0.4 Å, Ti at 2.2 Å, Ti at 2.6 Å"], "other_endings": [], "bonding": "shortest distance across 1.93 Å (Ti–O, the film's atom first); contacts within 1.17 times their covalent radii and 0.7 Å of both atoms' shortest: Ti–O 28.6 per nm² at 1.93–2.39 Å, Ti–Ta 2.7 per nm² at 2.66–2.72 Å", "structure": {"cell_A": [[-1.585, 6.655, 0.0], [-11.022, 0.0, 0.0], [0.0, 0.0, 43.2]], "symbols": "O Ta O O O Ta O O Ta O O O Ta O O Ta O O O Ta O O Ta O O O Ta O O Ta O O O Ta O O Ta O O O Ta O O Ta O O O Ta O O Ta O O O Ta O O Ta O O O Ta O O Ta O O O Ta O O Ta O O O Ta O O Ta O O O Ta O O Ta O O O Ta O O Ta O O O Ta O O Ta O O O Ta O O Ta O O O Ta O Ti Ti Ti Ti Ti Ti Ti Ti Ti Ti Ti Ti Ti Ti Ti Ti Ti Ti Ti Ti Ti Ti Ti Ti Ti Ti Ti Ti Ti Ti Ti Ti Ti Ti Ti Ti Ti Ti Ti Ti Ti Ti Ti Ti Ti Ti Ti Ti Ti Ti Ti Ti Ti Ti Ti Ti Ti Ti Ti Ti", "substrate_atoms": 112, "positions_from_the_learned_potential_A": [[-4.45, 6.51, 6.65], [-3.37, 1.62, 7.3], [-3.42, 3.45, 6.79], [-5.88, 3.93, 7.71], [-5.08, 1.41, 7.81], [-4.22, 5.0, 7.9], [-2.17, 1.76, 8.66], [-2.66, 5.63, 8.74], [-6.04, 2.69, 9.13], [-5.38, 5.96, 9.22], [-4.22, 3.52, 9.56], [-1.5, 3.86, 10.29], [-12.44, 6.01, 10.27], [-5.63, 1.19, 10.37], [-2.95, 1.56, 11.29], [-3.31, 3.44, 11.33], [-3.21, 5.55, 11.39], [-5.98, 5.79, 12.07], [-4.85, 3.41, 12.33], [-2.6, 0.2, 12.55], [-2.1, 3.61, 12.84], [-1.07, 0.91, 13.3], [-6.08, 4.32, 13.59], [-3.83, 1.1, 13.81], [-4.29, 5.38, 14.07], [-1.53, 5.64, 14.72], [-5.36, 1.09, 14.85], [-5.72, 2.97, 14.9], [-2.96, 3.3, 15.75], [-3.32, 5.18, 15.8], [-1.64, 0.64, 15.93], [-4.39, 0.89, 16.57], [-4.85, 5.17, 16.83], [-2.6, 1.96, 17.06], [-2.1, 5.37, 17.34], [-1.07, 2.66, 17.81], [-6.08, 6.08, 18.1], [-3.83, 2.86, 18.32], [-2.71, 0.49, 18.58], [-5.48, 0.72, 19.32], [-5.36, 2.86, 19.29], [-5.73, 4.72, 19.39], [-3.13, 5.07, 20.29], [-1.77, 0.27, 20.36], [-1.72, 2.44, 20.38], [-4.39, 2.7, 21.12], [-3.27, 0.04, 21.67], [-2.59, 3.68, 21.49], [-0.58, 0.62, 21.78], [-1.12, 4.62, 22.07], [-4.39, 1.33, 22.67], [-3.47, 4.69, 23.34], [-2.61, 2.38, 23.05], [-5.47, 2.9, 23.69], [-5.37, 5.11, 23.38], [-6.8, 6.56, 23.95], [-9.96, 6.51, 6.65], [-8.88, 1.62, 7.3], [-8.93, 3.45, 6.79], [-11.39, 3.93, 7.71], [-10.59, 1.41, 7.81], [-9.73, 5.0, 7.9], [-7.68, 1.76, 8.66], [-8.17, 5.63, 8.74], [-11.55, 2.69, 9.13], [-10.89, 5.96, 9.22], [-9.73, 3.52, 9.56], [-7.01, 3.86, 10.29], [-6.93, 6.01, 10.27], [-11.14, 1.19, 10.37], [-8.46, 1.56, 11.29], [-8.83, 3.44, 11.33], [-8.72, 5.55, 11.39], [-11.49, 5.79, 12.07], [-10.36, 3.41, 12.33], [-8.11, 0.2, 12.55], [-7.61, 3.61, 12.84], [-6.58, 0.91, 13.3], [-11.59, 4.32, 13.59], [-9.34, 1.1, 13.81], [-9.8, 5.38, 14.07], [-7.05, 5.64, 14.72], [-10.87, 1.09, 14.85], [-11.23, 2.97, 14.9], [-8.47, 3.3, 15.75], [-8.83, 5.18, 15.8], [-7.15, 0.64, 15.93], [-9.9, 0.89, 16.57], [-10.36, 5.17, 16.83], [-8.11, 1.96, 17.06], [-7.61, 5.37, 17.34], [-6.58, 2.66, 17.81], [-11.59, 6.08, 18.1], [-9.34, 2.86, 18.32], [-8.22, 0.49, 18.58], [-11.02, 0.72, 19.27], [-10.87, 2.84, 19.29], [-11.26, 4.71, 19.39], [-8.59, 5.12, 20.26], [-7.23, 0.33, 20.31], [-7.22, 2.42, 20.3], [-9.9, 2.74, 21.08], [-8.81, 0.06, 21.53], [-8.06, 3.7, 21.43], [-6.19, 0.74, 21.91], [-6.47, 4.51, 21.92], [-10.02, 1.31, 22.67], [-8.71, 4.73, 23.13], [-8.22, 2.33, 22.96], [-10.78, 3.01, 23.78], [-10.57, 5.19, 22.96], [-0.12, 0.39, 24.15], [-11.22, 4.92, 36.55], [-8.89, 6.42, 36.26], [-7.93, 1.92, 34.45], [-10.64, 6.09, 34.1], [-7.17, 0.18, 32.07], [-9.89, 4.36, 31.81], [-10.52, 6.43, 29.8], [-6.53, 1.22, 29.52], [-9.65, 4.86, 27.37], [-7.58, 1.01, 26.78], [-6.88, 1.25, 23.87], [-8.13, 5.42, 24.93], [-8.69, 3.59, 36.55], [-6.37, 5.09, 36.26], [-5.41, 0.59, 34.45], [-8.12, 4.76, 34.1], [-6.23, 5.51, 32.07], [-7.37, 3.03, 31.81], [-8.0, 5.1, 29.8], [-5.53, 6.64, 29.48], [-7.41, 3.33, 27.83], [-7.16, 5.97, 27.5], [-3.96, 0.34, 25.47], [-6.3, 3.45, 25.47], [-6.17, 2.26, 36.55], [-3.85, 3.76, 36.26], [-4.48, 5.91, 34.45], [-5.6, 3.43, 34.1], [-3.71, 4.17, 32.07], [-4.85, 1.7, 31.81], [-5.48, 3.77, 29.8], [-3.1, 5.23, 29.52], [-4.87, 2.1, 27.48], [-4.62, 4.86, 27.04], [-2.76, 5.64, 24.99], [-3.69, 3.05, 24.79], [-3.65, 0.92, 36.55], [-1.32, 2.43, 36.26], [-1.96, 4.58, 34.45], [-3.08, 2.09, 34.1], [-1.19, 2.84, 32.07], [-2.33, 0.37, 31.81], [-2.96, 2.43, 29.8], [-11.56, 3.89, 29.34], [-1.96, 0.73, 27.32], [-2.37, 3.4, 27.21], [-11.43, 4.01, 25.51], [-1.45, 1.71, 24.53], [-2.72, 6.25, 36.55], [-9.83, 1.1, 36.26], [-10.46, 3.25, 34.45], [-0.55, 0.76, 34.1], [-9.69, 1.51, 32.07], [-1.39, 5.69, 31.81], [-0.44, 1.1, 29.8], [-9.16, 2.58, 29.66], [-12.26, 5.93, 27.6], [-10.42, 2.05, 27.3], [-8.97, 2.82, 24.88], [-9.46, 0.01, 25.12]], "relaxed_positions_A": [[-4.45, 6.51, 6.65], [-3.37, 1.62, 7.3], [-3.42, 3.45, 6.79], [-5.88, 3.93, 7.71], [-5.08, 1.41, 7.81], [-4.22, 5.0, 7.9], [-2.17, 1.76, 8.66], [-2.66, 5.63, 8.74], [-6.04, 2.69, 9.13], [-5.38, 5.96, 9.22], [-4.22, 3.52, 9.56], [-1.5, 3.86, 10.29], [-12.44, 6.01, 10.27], [-5.63, 1.19, 10.37], [-2.95, 1.56, 11.29], [-3.31, 3.44, 11.33], [-3.21, 5.55, 11.39], [-5.98, 5.79, 12.07], [-4.85, 3.41, 12.33], [-2.6, 0.2, 12.55], [-2.1, 3.61, 12.84], [-1.07, 0.91, 13.3], [-6.08, 4.32, 13.59], [-3.83, 1.1, 13.81], [-4.29, 5.38, 14.07], [-1.53, 5.64, 14.72], [-5.36, 1.09, 14.85], [-5.72, 2.97, 14.9], [-2.96, 3.3, 15.75], [-3.32, 5.18, 15.8], [-1.64, 0.64, 15.93], [-4.39, 0.89, 16.57], [-4.85, 5.17, 16.83], [-2.6, 1.96, 17.06], [-2.1, 5.37, 17.34], [-1.07, 2.66, 17.81], [-6.08, 6.08, 18.1], [-3.83, 2.86, 18.32], [-2.71, 0.49, 18.58], [-5.49, 0.71, 19.28], [-5.35, 2.85, 19.35], [-5.74, 4.71, 19.36], [-3.11, 5.04, 20.31], [-1.75, 0.27, 20.33], [-1.68, 2.47, 20.39], [-4.43, 2.69, 21.12], [-3.31, 0.27, 21.31], [-2.64, 3.65, 21.5], [-0.59, 0.59, 21.79], [-1.19, 4.56, 22.19], [-4.36, 1.14, 22.73], [-3.61, 4.61, 23.45], [-2.69, 2.33, 23.06], [-5.51, 2.57, 23.81], [-5.53, 5.04, 23.63], [-6.87, 6.54, 24.12], [-9.96, 6.51, 6.65], [-8.88, 1.62, 7.3], [-8.93, 3.45, 6.79], [-11.39, 3.93, 7.71], [-10.59, 1.41, 7.81], [-9.73, 5.0, 7.9], [-7.68, 1.76, 8.66], [-8.17, 5.63, 8.74], [-11.55, 2.69, 9.13], [-10.89, 5.96, 9.22], [-9.73, 3.52, 9.56], [-7.01, 3.86, 10.29], [-6.93, 6.01, 10.27], [-11.14, 1.19, 10.37], [-8.46, 1.56, 11.29], [-8.83, 3.44, 11.33], [-8.72, 5.55, 11.39], [-11.49, 5.79, 12.07], [-10.36, 3.41, 12.33], [-8.11, 0.2, 12.55], [-7.61, 3.61, 12.84], [-6.58, 0.91, 13.3], [-11.59, 4.32, 13.59], [-9.34, 1.1, 13.81], [-9.8, 5.38, 14.07], [-7.05, 5.64, 14.72], [-10.87, 1.09, 14.85], [-11.23, 2.97, 14.9], [-8.47, 3.3, 15.75], [-8.83, 5.18, 15.8], [-7.15, 0.64, 15.93], [-9.9, 0.89, 16.57], [-10.36, 5.17, 16.83], [-8.11, 1.96, 17.06], [-7.61, 5.37, 17.34], [-6.58, 2.66, 17.81], [-11.59, 6.08, 18.1], [-9.34, 2.86, 18.32], [-8.22, 0.49, 18.58], [-10.96, 0.75, 19.22], [-10.86, 2.85, 19.34], [-11.24, 4.72, 19.39], [-8.55, 5.09, 20.29], [-7.24, 0.3, 20.34], [-7.19, 2.39, 20.36], [-9.92, 2.73, 21.09], [-8.82, 0.0, 21.52], [-8.02, 3.7, 21.52], [-6.18, 0.6, 21.95], [-6.42, 4.49, 21.99], [-10.05, 1.24, 22.69], [-8.69, 4.55, 23.26], [-8.24, 2.21, 22.91], [-10.8, 2.94, 23.78], [-10.54, 5.1, 22.94], [-0.13, 0.37, 24.22], [-11.15, 5.01, 36.65], [-8.83, 6.52, 36.36], [-7.87, 2.01, 34.55], [-10.58, 6.18, 34.2], [-7.1, 0.27, 32.18], [-9.83, 4.45, 31.92], [-10.46, 6.52, 29.91], [-6.49, 1.34, 29.67], [-9.69, 4.79, 27.46], [-8.01, 1.06, 27.05], [-7.0, 1.1, 23.89], [-8.17, 5.34, 25.1], [-8.63, 3.68, 36.65], [-6.3, 5.19, 36.36], [-5.35, 0.68, 34.55], [-8.05, 4.85, 34.2], [-6.17, 5.6, 32.18], [-7.31, 3.12, 31.92], [-7.94, 5.19, 29.91], [-5.53, 6.7, 29.54], [-7.29, 3.45, 27.91], [-7.37, 6.26, 27.58], [-3.93, 0.38, 25.56], [-6.35, 3.26, 25.51], [-6.11, 2.35, 36.65], [-3.78, 3.86, 36.36], [-4.41, 6.0, 34.55], [-5.53, 3.52, 34.2], [-3.64, 4.27, 32.18], [-4.79, 1.79, 31.92], [-5.42, 3.86, 29.91], [-3.09, 5.35, 29.59], [-4.75, 2.18, 27.66], [-4.83, 4.92, 27.15], [-2.87, 5.65, 25.02], [-3.72, 3.02, 24.85], [-3.59, 1.02, 36.65], [-1.26, 2.52, 36.36], [-1.89, 4.67, 34.55], [-3.01, 2.19, 34.2], [-1.12, 2.94, 32.18], [-2.26, 0.46, 31.92], [-2.9, 2.53, 29.91], [-11.56, 4.04, 29.53], [-2.02, 0.81, 27.37], [-2.39, 3.59, 27.28], [-11.48, 3.99, 25.48], [-1.5, 1.71, 24.52], [-2.65, 6.34, 36.65], [-9.76, 1.19, 36.36], [-10.39, 3.34, 34.55], [-0.49, 0.86, 34.2], [-9.62, 1.61, 32.18], [-1.33, 5.78, 31.92], [-0.37, 1.2, 29.91], [-9.12, 2.67, 29.68], [-12.18, 6.09, 27.67], [-10.62, 2.18, 27.37], [-9.0, 2.81, 24.87], [-9.45, -0.12, 25.12]], "largest_force_eV_per_A": 0.073}, "notes_on_the_results": {"warnings": ["The joined cell has rearranged, moving an atom of O in Ta₂O₅ by 1.6 Å and an atom of Ti in Ti by 1.6 Å, and another search could end elsewhere.", "The crystals have begun to react or mix, and the values include that. These atoms have lost at least half of their shortest bonds to their own crystal, and are bonded to the other: 1 O of Ta₂O₅ (from Ta to Ti)."]}, "run_times": ["structure search with the learned potential PET-MAD and D3 (172 atoms): 609 s on 16 vCPUs (AMD EPYC).", "r²SCAN+rVV10 potentials and edges of a bulk crystal in our DFT code (14 atoms): 9 s on 16 vCPUs (Intel Xeon).", "HSE06 band edges of a bulk crystal in our DFT code (14 atoms): 10 s on 16 vCPUs (AMD EPYC).", "r²SCAN+rVV10 relaxation of a slab in our DFT code, 3 runs (60 to 172 atoms): 97 to 2,095 s each on 16 vCPUs (AMD EPYC, Intel Xeon).", "r²SCAN+rVV10 single point of a slab in our DFT code (172 atoms): 294 s on 60 vCPUs (Intel Xeon).", "r²SCAN+rVV10 single point of a slab in our DFT code, 2 runs (60 to 112 atoms): 103 to 150 s each on 16 vCPUs (AMD EPYC)."]}